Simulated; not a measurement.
{"solid": "PtZn", "about": "A crystal that was tested as a rival to conductors in their atomic layer deposition. It may be unstable, or no solid at these temperatures. It was relaxed from a database's structure, with no shaking. No other forms were searched, so this needn't be the lowest or the usual one.", "method": "Plane-wave PAW DFT, with no Hubbard U or spin–orbit coupling. rev-vdW-DF2 made the structures, and the other functionals are single points on those. Each energy had a search for lower electronic states, and is extrapolated to no smearing. optB88-vdW is close kin to rev-vdW-DF2, so their agreement shows little, and RPBE has no dispersion, which leaves layered and molecular crystals strained or unbound. Every functional's thermal terms come from rev-vdW-DF2's harmonic phonons (by phonopy), at a fixed volume, with no electronic, magnetic or configurational entropy. Melting, sublimation and other changes of phase are ignored.", "lab_check": "This sort of solid hasn't been checked against measurements here.", "formation_in_eV_an_atom": {"from": "solid Pt and solid Zn", "static_energy": {"rev-vdW-DF2": -0.56, "r²SCAN+rVV10": -0.63, "optB88-vdW": -0.564, "RPBE": -0.553}, "agreement_on_that": "The methods agree on the sign, and range over 0.08 eV an atom, or 13% of their mean.", "enthalpy_at_298_K": {"rev-vdW-DF2": -0.559, "r²SCAN+rVV10": -0.629, "optB88-vdW": -0.563, "RPBE": -0.552}, "free_energy_at_200_°C": {"rev-vdW-DF2": -0.542, "r²SCAN+rVV10": -0.611, "optB88-vdW": -0.546, "RPBE": -0.535}, "free_energy_at_300_°C": {"rev-vdW-DF2": -0.538, "r²SCAN+rVV10": -0.607, "optB88-vdW": -0.542, "RPBE": -0.531}, "free_energy_at_400_°C": {"rev-vdW-DF2": -0.534, "r²SCAN+rVV10": -0.604, "optB88-vdW": -0.538, "RPBE": -0.527}}, "in_rev-vdW-DF2": {"space_group": "P4/mmm (123)", "volume_in_Å³_an_atom": 14.39, "shortest_distances_in_Å": {"Pt–Pt": 2.866, "Pt–Zn": 2.679, "Zn–Zn": 2.866}, "structure": {"cell": {"a_Å": 2.866, "b_Å": 2.866, "c_Å": 3.504, "alpha": 90.0, "beta": 90.0, "gamma": 90.0}, "fractional_positions": "Zn 0.5000 0.5000 0.5000; Pt 0.0000 0.0000 0.0000"}, "phonons": {"atoms_in_the_supercell": 32, "highest_in_cm⁻¹_with_no_LO–TO_splitting": 211, "zero_point_energy_in_eV_an_atom": 0.025, "entropy_at_298_K_in_J/K_a_mole_of_formula_units": 77.6}}, "run_times": ["rev-vdW-DF2 relaxation of a crystal (2 atoms): 5 s on 16 vCPUs (AMD EPYC).", "rev-vdW-DF2 single point, with a search for lower electronic states (2 atoms): 9 s on 16 vCPUs (AMD EPYC).", "r²SCAN+rVV10 single point, with a search for lower electronic states (2 atoms): 10 s on 16 vCPUs (AMD EPYC).", "optB88-vdW single point, with a search for lower electronic states (2 atoms): 10 s on 16 vCPUs (AMD EPYC).", "RPBE single point, with a search for lower electronic states (2 atoms): 7 s on 16 vCPUs (AMD EPYC).", "rev-vdW-DF2 forces for phonopy's finite displacements, in the DFT code (32 atoms): 35 s on 16 vCPUs (AMD EPYC)."]}